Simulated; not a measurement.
{"formula": "Y5Ga2As", "space_group": "I4/mcm", "property": "plasma frequency and Fermi velocity", "method": {"name": "r²SCAN", "program": "The DFT code and BoltzTraP2 26.3.1", "known_error": "In our tests on 28 metals, its plasma frequencies missed the measured ones by 13% in the median and were mostly too high, most of all in the magnets Fe and FeSn, at 1.7 and 2.6 times the measured."}, "notes": ["BoltzTraP2 interpolated the bands from 349 irreducible k-points. The sums over the Fermi surface are at 300 K, without spin–orbit coupling. The plasma frequency is Drude's, unscreened. All electrons are taken to have one mean free path λ, which isn't calculated. Correlations that make electrons heavier are left out.", "These are the figures of the magnetic order that is given, and can change much with that order."], "caution": "The crystal's structure or ground state is in some doubt; see the notes after the results.", "values": {"plasma_frequency_eV": 2.08, "rms_fermi_velocity_1e5_m_per_s": 2.55, "resistivity_times_mean_free_path_1e-16_ohm_m2": 31.1, "lowest_plasma_frequency_eV": 1.96, "highest_plasma_frequency_eV": 2.29, "resistivity_times_mean_free_path_along_best_axis_1e-16_ohm_m2": 25.5, "resistivity_times_mean_free_path_along_worst_axis_1e-16_ohm_m2": 34.9, "spin_polarisation_of_current_percent": -3}, "structure": {"cell": {"a": 8.015, "c": 12.507}, "sites": [["Y", "4c", 0, 0, 0], ["Y", "16l", 0.1577, 0.6577, 0.1459], ["Ga", "8h", 0.3569, 0.8569, 0], ["As", "4a", 0, 0, 0.25]], "relaxed_in": "r²SCAN", "starting_structure": "a guess, made by putting other elements into a known structure and scaling its cell"}, "ground_state": {"method": "r²SCAN", "program": "dft", "energy_above_hull_meV_per_atom": 85, "magnetic_order": "ferromagnetic", "kind_of_order_is_decided_in_this_method": false}, "notes_on_the_results": {"notes": ["The plasma frequency is 1.96 eV in the ab plane and 2.29 along c, with a root mean square of 2.08.", "The resistivity times λ is 34.9 × 10⁻¹⁶ Ω m² in the ab plane and 25.5 along c, with a harmonic mean of 31.1.", "The mean plasma frequency is 1.45 eV for the majority spin and 1.49 eV for the minority spin, which add in squares. In these sums the two spins have 0.33 and 0.31 states per eV and atom, with root-mean-square velocities of 2.47 and 2.63 × 10⁵ m/s. With one relaxation time, the current's spin polarisation is 3%, in favour of the minority spin.", "The remaining notes are on the crystal's structure and ground state.", "The magnetic order is undecided, since the lowest states are too close to rank with confidence. DFT often gives a metal weak moments that the real one lacks, so this one's may not be real."]}, "run_times": {"this_property": ["r²SCAN single point with band energies, 7 runs (16 atoms, 6×6×6 k-mesh, spin-polarised): from 51 s (bands at 148 k-points) to 2.4 min (bands at 320 k-points) on 16 vCPUs (Intel Xeon), summing to 11 min.", "BoltzTraP2, band interpolation and Boltzmann transport, 4 runs (16 atoms): from 5 s (15 bands, 27 irreducible k-points) to 7 s (16 bands, 349 irreducible k-points) on 4 vCPUs (AMD EPYC), summing to 23 s.", "Together these used 2.9 vCPU-hours."]}}